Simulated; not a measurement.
{"formula": "YTiF7", "space_group": "P2_1/c", "property": "Bader charges", "method": {"name": "r²SCAN, with Bader's analysis of the density", "program": "our DFT code", "known_error": "In our tests on over 100 crystals, our DFT code's and VASP's mean charges of an element differed by 0.01 e in the median, and by about 0.3 e at most, in perchlorates, where our DFT code's match a calculation with all the electrons."}, "notes": ["Sites are numbered by element in the order of the structure's list, and are given only where an element's atoms differ by 0.05 e or more.", "A Bader charge is not an oxidation state: in a salt it's usually smaller, and in an alloy it also counts how the atoms share the space.", "Our own script averages the atoms' charges, and gives any maximum of the density on a bond between two like atoms of a non-metal or metalloid to those atoms.", "The remaining notes are on the crystal's structure and ground state.", "The gap of a halide in r²SCAN is typically 25 to 35% too narrow, by our tests."], "structure": {"cell": {"a": 8.75, "b": 5.441, "c": 11.759, "beta": 117.89}, "sites": [["Y", "4e", 0.1874, 0.2405, 0.2648], ["Ti", "4e", 0.2744, 0.7436, 0.0437], ["F", "4e", 0.0335, 0.5961, 0.7282], ["F", "4e", 0.0346, 0.7386, 0.9486], ["F", "4e", 0.2576, 0.5466, 0.1696], ["F", "4e", 0.2702, 0.0179, 0.1374], ["F", "4e", 0.2807, 0.0441, 0.4568], ["F", "4e", 0.2902, 0.5553, 0.4218], ["F", "4e", 0.4847, 0.2291, 0.3622]], "relaxed_in": "r²SCAN", "starting_structure": "a guess, made by putting other elements into another crystal's structure, and relaxing or resizing it with learned potentials"}, "values": {"mean_charges_e": {"Y": 2.45, "Ti": 2.58, "F": -0.72}, "charges_of_unlike_sites_e": {"F1": -0.79, "F2": -0.7, "F3": -0.72, "F4": -0.7, "F5": -0.71, "F6": -0.7, "F7": -0.71}, "mean_basin_volumes_Å3": {"Y": 11.8, "Ti": 6.5, "F": 14.5}}, "ground_state": {"method": "r²SCAN", "program": "our DFT code", "energy_above_hull_meV_per_atom": 0, "magnetic_order": "none"}, "notes_on_the_results": {"notes": ["The basins leave out 3% of the cell, where the density is under 0.001 electrons per bohr³."]}, "run_times": {"this_property": ["Our DFT code, r²SCAN single point with Bader charges (36 atoms, 96 k-points): 23 s on 16 vCPUs (AMD EPYC)."]}}